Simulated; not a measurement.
{"property": "segregation of a dopant, solute or vacancy to a planar fault", "host": "SiC", "host_structure": "4H", "fault": "quadruple Shockley stacking fault (4,4) on (0 0 0 1)", "guest": "Sc on a site of Si, at a charge of −1", "series": ["Guests on sites of Si at the quadruple Shockley stacking fault (4,4) on (0 0 0 1) in 4H-SiC"], "definition": "A segregation energy is that of the cell with the guest at a site, less that with it at the reference, 13.5 Å from the fault's middle. A negative one means that the fault binds the guest. The fault's numbers are Zhdanov's, counted towards the Si face. The cell has a uniform background of opposite charge, and no free carriers. The record is for this charge alone, which needn't be the stable one. The fault is polar: in r²SCAN an electron's potential energy steps by −0.251 eV across it, as the height rises towards the cation face. So a negative guest lies 0.251 eV higher anywhere below the fault, until free carriers screen the step. Its energies are shifted to count from the crystal on the other side, with the repeated cell's own field taken out. Every method takes r²SCAN's step, so they agree more than they otherwise would. The perfect crystal has two unlike sites, and the reference is the lower, which is cubic. Far from the fault the hexagonal one lies 0.257 eV higher in r²SCAN, and that much of such a site's energy isn't the fault's doing.", "method": "r²SCAN in VASP 6.6.1, with plane waves and PAW, in a fixed periodic cell of 288 sites, in which the faults lie 30 Å apart and the guest 10.7 Å from its images. The learned potential PET-MAD, which knows no charge, relaxed 24 starts, with the guest or its neighbours pushed off each site. r²SCAN relaxed every atom, from each ideal site, shaken and without symmetry. It took the PAW files C, Si and Sc_sv, and our own optimiser moved the atoms. Any Bader charges are critic2's, on VASP's grid, and any moments are within the PAW spheres. The plane waves had a cutoff of 500 eV, with Gaussian smearing of 0.01 eV, and energies are taken to zero width. The k-mesh was 2×2×1, shifted off Γ. Each final structure was run with and without spin, unless it had closed shells and a gap of over 0.4 eV, and the lower state kept. HSE06 and PBEsol repeated the main sites as single points on r²SCAN's structures, at 500 and 500 eV. The structures were scaled by 1.001 for PBEsol, which brings the pure host to that functional's own volume. HSE06 began from r²SCAN's spin, at the one k-point (¼, ¼, ¼) and with a coarser grid for the orbitals, and its energies add r²SCAN's change from those to its own mesh and grid. There is no spin–orbit coupling, and no vibration or temperature. Neighbours are listed out to 2.30 Å, or to 1.22 times the nearest one's distance if that is more. The clean fault's and the perfect crystal's values are from smaller cells, with their own meshes and cutoffs. VASP's warning BRMIX is harmless where it comes from starting a charged cell with neutral atoms' densities.", "known_errors": "No segregation energy has been checked against a measurement. Wider or longer cells moved ten guests' energies by 0.003 eV (3%) on average, and at most by 0.019. A search with about three times the starts, and harder shakes, changed one of 32 cases drawn at random by over 0.01 eV: an interstitial H, by 0.08. None of those guests had a lone pair. Any checks and tests that are quoted were made in another program, our DFT code, on like cells. On 33 cases in semiconductors, the two programs' segregation energies differed on average by 0.005 eV (2%) in r²SCAN and 0.004 (2%) in HSE06, and at most by 0.04 of 1.5 eV.", "segregation_energy_on_the_site_nearest_the_fault's_middle_eV": {"r2SCAN": 0.383, "HSE06": 0.37, "PBEsol": 0.357}, "agreement": "The methods agree on the sign. They span 0.026, or 7% of their mean size.", "lowest_site_near_the_fault": {"height_ang": 1.57, "segregation_energy_eV": {"r2SCAN": 0.148, "HSE06": 0.149, "PBEsol": 0.149}}, "sites": [{"height_ang": -0.95, "segregation_energy_eV": {"r2SCAN": 0.383, "HSE06": 0.37, "PBEsol": 0.357}, "r2SCAN": {"without_the_guest": {"stacking": "hexagonal", "neighbours_ang": "3 C at 1.885, 1 C at 1.893"}, "neighbours_ang": "3 C at 2.103, 1 C at 2.109", "move_off_the_site_ang": 0.0, "bader_charge_e": 1.7, "gap_on_a_mesh_that_misses_the_band_edges_eV": 2.17}}, {"height_ang": 1.57, "segregation_energy_eV": {"r2SCAN": 0.148, "HSE06": 0.149, "PBEsol": 0.149}, "r2SCAN": {"without_the_guest": {"stacking": "cubic", "neighbours_ang": "4 C at 1.884"}, "neighbours_ang": "3 C at 2.107, 1 C at 2.139", "move_off_the_site_ang": 0.07, "bader_charge_e": 1.7, "gap_on_a_mesh_that_misses_the_band_edges_eV": 2.2}}, {"height_ang": -3.46, "segregation_energy_eV": {"r2SCAN": 0.395}, "r2SCAN": {"without_the_guest": {"stacking": "cubic", "neighbours_ang": "4 C at 1.884"}, "neighbours_ang": "3 C at 2.102, 1 C at 2.113", "move_off_the_site_ang": 0.02, "bader_charge_e": 1.7, "gap_on_a_mesh_that_misses_the_band_edges_eV": 2.08}}, {"height_ang": 4.09, "segregation_energy_eV": {"r2SCAN": 0.359}, "r2SCAN": {"without_the_guest": {"stacking": "cubic", "neighbours_ang": "3 C at 1.883, 1 C at 1.888"}, "neighbours_ang": "3 C at 2.101, 1 C at 2.112", "move_off_the_site_ang": 0.01, "bader_charge_e": 1.7, "gap_on_a_mesh_that_misses_the_band_edges_eV": 2.14}}, {"height_ang": -13.53, "role": "the reference", "stands_at_eV": 0.251, "r2SCAN": {"without_the_guest": {"stacking": "cubic", "neighbours_ang": "4 C at 1.884"}, "neighbours_ang": "3 C at 2.107, 1 C at 2.140", "move_off_the_site_ang": 0.07, "bader_charge_e": 1.7, "gap_on_a_mesh_that_misses_the_band_edges_eV": 2.0}}, {"height_ang": 14.15, "segregation_energy_eV": {"r2SCAN": 0.257}, "r2SCAN": {"without_the_guest": {"stacking": "hexagonal", "neighbours_ang": "3 C at 1.885, 1 C at 1.892"}, "neighbours_ang": "3 C at 2.103, 1 C at 2.109", "move_off_the_site_ang": 0.0, "bader_charge_e": 1.7, "gap_on_a_mesh_that_misses_the_band_edges_eV": 2.05}}], "clean_fault_r2SCAN": {"energy_mJ_per_m2": -4.2, "expansion_along_the_normal_ang": -0.015, "volume_for_each_site_ang3": 10.31}, "perfect_crystal_r2SCAN": {"space_group": "P6_3mc (186)", "unstrained_cell_to_which_the_indices_refer": {"a_ang": 3.076, "b_ang": 3.076, "c_ang": 10.071, "alpha": 90.0, "beta": 90.0, "gamma": 120.0}, "bulk_modulus_at_fixed_shape_and_sites_GPa": 228, "unstrained_gap_on_its_own_denser_mesh_eV": 2.61}, "structures_r2SCAN": {"about": "The atoms are those nearest the guest, in Å from it, with z along the fault's normal.", "cell_ang": [[9.228, -5.328, 0.0], [0.0, 10.655, 0.0], [0.0, 0.0, 30.199]], "at_a_height_of_-0.95_ang": ["Sc 0.000 0.000 0.000", "C -1.714 -0.990 -0.711", "C 0.000 1.979 -0.711", "C 1.714 -0.989 -0.711", "C 0.000 0.000 2.109", "Si 1.530 2.698 -0.019", "Si -1.572 -2.674 -0.019", "Si -3.101 -0.024 -0.019", "Si -1.530 2.698 -0.019", "Si 3.101 -0.024 -0.019", "Si 1.572 -2.674 -0.019", "Si -1.537 -0.888 2.550", "Si 0.000 1.775 2.550", "Si 1.538 -0.888 2.550", "Si -1.567 -0.904 -2.533", "Si 0.000 1.809 -2.533", "Si 1.566 -0.904 -2.533"], "at_the_reference": ["Sc 0.000 0.000 0.000", "C -1.739 1.004 -0.639", "C 0.000 -2.008 -0.639", "C 1.739 1.004 -0.639", "C 0.000 0.000 2.140", "C 0.000 0.000 -3.042", "Si -1.579 0.912 -2.455", "Si 0.000 -1.822 -2.455", "Si 1.579 0.912 -2.454", "Si 1.570 2.681 0.055", "Si 3.107 0.019 0.055", "Si -1.537 -2.700 0.055", "Si 1.536 -2.700 0.055", "Si -3.107 0.020 0.055", "Si -1.570 2.681 0.055", "Si -1.534 -0.886 2.607", "Si 0.000 1.771 2.608", "Si 1.534 -0.886 2.607"]}, "run_times": ["r²SCAN relaxation of the perfect crystal, in VASP (8 atoms): 614 s on 16 vCPUs (AMD EPYC).", "r²SCAN relaxation of a fault, with single points of it and of the perfect crystal, in VASP, 2 runs (24 to 48 atoms): 314 to 863 s each on 32 vCPUs (AMD EPYC).", "a search of a guest's sites and forms on the learned potential PET-MAD (288 atoms): 222 s on 16 vCPUs (AMD EPYC).", "r²SCAN runs of the wide cell without a guest, in VASP, 2 runs (288 atoms): 1,056 to 7,071 s each on 32 vCPUs (AMD EPYC).", "r²SCAN relaxation and single point of a guest at one site, in VASP, 6 runs (288 atoms): 4,543 to 7,718 s each on 32 vCPUs (AMD EPYC).", "HSE06 single points on r²SCAN's structures, in VASP, 3 runs (288 atoms): 2,024 to 3,363 s each on 32 vCPUs (AMD EPYC, Intel Xeon).", "PBEsol search for the perfect crystal's volume, in VASP (8 atoms): 41 s on 16 vCPUs (AMD EPYC).", "PBEsol single points on r²SCAN's structures, in VASP, 3 runs (288 atoms): 337 to 515 s each on 32 vCPUs (AMD EPYC)."]}